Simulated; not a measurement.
{"series": "Pairs of a vacancy of O with a defect on a site of Al in α-Al2O3, at the charge -1", "what_changes": "the partner", "about": "These values are gathered from the members' own records, and the series may have further members that aren't given here. A pair of members is compared in the methods that have both. The methods disagree on it if two put it in opposite orders, each by more than any stated margin, and it's otherwise too close to tell if one is within that margin. Signs are counted likewise. A percentage is null where the mean size is within the margin. Agreement between methods doesn't show that they're right.", "quantities": [{"quantity": "the relaxation volume with the Fermi level tied to the valence band's edge, in Å³", "methods_and_checks": ["Plane-wave PAW DFT, from supercells' stresses, with each method on its own lattice. Against measurements, and as a share of their mean size, HSE06 missed the volumes of 12 dopants in Si, Ge, GaAs and diamond by 20% on average, the pressure shifts of 16 levels in Si, Ge, GaAs and InP by 19%, and the traceless dipoles of 6 defects in Si and diamond by 26%, with every clear sign right. Most of those levels' shifts are largely the band's own. No other host was checked, and so no oxide or nitride."], "members": [{"member": "Ca on a site of Al", "HSE06": 9.7, "DD-r²SCAN": 9.5, "r²SCAN": 9.5}, {"member": "Ga on a site of Al", "HSE06": 6.3, "DD-r²SCAN": 5.8, "r²SCAN": 6.1}, {"member": "Ge on a site of Al", "HSE06": 9.3, "DD-r²SCAN": 9.2, "r²SCAN": 9.2}, {"member": "Hf on a site of Al", "HSE06": 9.9, "DD-r²SCAN": 9.8, "r²SCAN": 9.7}, {"member": "Mg on a site of Al", "HSE06": 3.1, "DD-r²SCAN": 2.9, "r²SCAN": 2.9}, {"member": "Si on a site of Al", "HSE06": 7.4, "DD-r²SCAN": 7.2, "r²SCAN": 7.3}, {"member": "Zn on a site of Al", "HSE06": 3.0, "DD-r²SCAN": 2.8, "r²SCAN": 2.7}, {"member": "a vacancy of Al", "HSE06": 4.5, "DD-r²SCAN": 4.2, "r²SCAN": 4.2, "HSEsol": 4.1}], "agreement": {"margin": 0.7, "all methods": {"on_each_member's_sign": {"agree": 8, "disagree": 0}, "on_each_pair's_order": {"agree": 24, "disagree": 0, "too_close_to_tell": 4}}, "DD-r²SCAN against HSE06": {"on_each_member's_sign": {"agree": 8, "disagree": 0}, "on_each_pair's_order": {"agree": 24, "disagree": 0, "too_close_to_tell": 4}, "mean_difference": -0.225, "mean_absolute_difference_as_percent_of_the_mean_size": 3.4, "mean_absolute_difference_in_changes_between_members_as_percent_of_their_mean_size": 3.9}, "r²SCAN against HSE06": {"on_each_member's_sign": {"agree": 8, "disagree": 0}, "on_each_pair's_order": {"agree": 24, "disagree": 0, "too_close_to_tell": 4}, "mean_difference": -0.2, "mean_absolute_difference_as_percent_of_the_mean_size": 3.0, "mean_absolute_difference_in_changes_between_members_as_percent_of_their_mean_size": 2.5}}}]}